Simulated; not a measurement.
{"material": "Pm-3m LuMg(100) on I4₁/a BaWO₄(001)", "family": "metals on semiconductors and insulators", "design": {"substrate": "BaWO4", "film": "LuMg", "fit": 1}, "method": "One abrupt interface between two stoichiometric slabs in vacuum, at 0 K, with the film strained to the substrate. Indices are on the axes of each space group's standard setting. Each crystal was relaxed beforehand in r²SCAN+rVV10 in VASP. The learned potential PET-MAD ranked its faces and endings, and with D3 chose the arrangement, and but for magnetic metals and some other magnets set the film's thinning and inner displacements and each slab's far face, which DFT holds as they are. r²SCAN+rVV10 in our DFT code (PAW, 480 eV, dipole correction) relaxed up to 6 Å on each side of the interface, and the same atoms of each slab alone, for up to three pairs of endings. The values are those of the pair with the highest work of separation less the cost of its two cuts, which is the potential's less what the bare slabs gain in DFT. Band edges are those of the unstrained bulk crystals in HSE06, plus any spin–orbit shift from r²SCAN in VASP, lined up by the atoms' potentials in each slab's middle, and followed to the interface along any field there.", "check_against_measurements": {"summary": "The barriers were compared with published measurements on 249 pairs, whatever face was measured and with a pair's two barriers related by its measured gap, and were 0.45 eV off for electrons and 0.53 for holes (root mean square), with the largest misses on wide gaps. Their differences between two substrates under one metal beat predicting none, though for electrons only narrowly without the gaps of over 5 eV, but those between two metals on one substrate didn't: they were 0.44 eV off against 0.38, though 70% of those measured at 0.2 eV or more had the right sign. The works were compared with those of 62 pairs, mostly from liquid drops on ceramics or glass and then raised by 28% (the median by which the solid metals' calculated surface energies exceed their liquids' measured surface tensions), and were 0.76 J/m² too high on average, most of all on nitrides, SiC and diamond, and their differences were worse than predicting none (1.04 against 0.54 J/m²). The dipole is unchecked. Where two metals' barriers were calculated to differ by 0.65 eV or more, the measured difference was typically a third of that, so a ranking of metals is the calculation's, and may not hold in real contacts. The 25 electron barriers that were calculated at 0.6 eV or less, with 1.5 eV or more for holes, were 0.5 eV too low on average. About a fifth of the library was added after this comparison: most of its magnets, ordered alloys and semimetals, every crystal of over 24 atoms, and those with Pr, Nd or a noble gas. Eleven electron barriers with those metals, seven of them Cr's, were then 0.77 eV off, or 0.43 without Cr on BN, which was 2.2 eV too low. Three more were stopped unfinished.", "properties": {"electron barrier": {"bar": "missed, with an error in a change of substrate of 0.63 eV, against a bar of 0.40 and 1.31 for predicting no change", "least_change_taken_as_resolved": "0.65 eV"}, "hole barrier": {"bar": "missed, with an error in a change of substrate of 0.80 eV, against a bar of 0.40 and 1.71 for predicting no change", "least_change_taken_as_resolved": "0.8 eV"}}, "failed": {"a barrier's change between two metals on one substrate": "an error of 0.44 eV, against a bar of 0.40 and 0.38 for predicting no change", "work of separation": "an error in a change of 1.04 J/m², against a bar of 0.45 and 0.54 for predicting no change"}}, "known_limit": "Against measurements of liquid metals on crystals with a gap, this method's works of separation did worse than predicting no change. They are those of ideal, clean faces, and can be many times the measured ones, above all on diamond, SiC and nitrides. Where our DFT code holds a lanthanide's 4f shell in the core, it uses pslibrary's PAW files with an added f projector. That projector was set by agreement with VASP, so a repeat in VASP isn't wholly independent. Our DFT code often warns that a k-mesh, which is shifted off Γ, lacks the crystal's symmetry. For 107 bulk crystals with that warning, the HSE06 gaps were within 0.1 eV of VASP's. Its effect on the slabs is untested.", "warnings": ["The 4f electrons of Lu are held in the core, as for a trivalent atom, by pslibrary's PAW files with an added f projector that was set by agreement with VASP.", "Nothing tests how far the two crystals would react in time, or whether this interface could be grown. Other faces, endings or oxygen contents can give very different values."], "substrate": {"formula": "BaWO4", "space_group": "I4_1/a", "lattice_lengths_A": [5.609, 5.609, 12.56], "face": "(001)", "cells_in_the_ending": 1, "outer_planes_before_relaxing": "O₂, BaW at 1.0 Å, O₂ at 2.0 Å", "on_the_relaxed_bare_face": "each element's outermost atom lies at a depth of 0.0 Å for O, 0.9 Å for Ba and 1.0 Å for W", "hse06_gap_eV": 6.22, "r2scan_rvv10_gap_without_spin_orbit_coupling_eV": 5.19, "spin_orbit_coupling_included": true, "bare_ionisation_energy_eV": 8.03, "bare_electron_affinity_eV": 1.81}, "film": {"formula": "LuMg", "space_group": "Pm-3m", "lattice_lengths_A": [3.71, 3.71, 3.71], "face": "(100)", "cells_in_the_ending": 1, "outer_planes_before_relaxing": "Mg, Lu at 1.9 Å", "on_the_relaxed_bare_face": "each element's outermost atom lies at a depth of 0.0 Å for Mg and 1.9 Å for Lu", "note": "The lattice lengths are the unstrained crystal's, and the bare levels the strained film's.", "bare_work_function_eV": 3.56}, "fit": "9 cells of LuMg(100) on 4 of BaWO₄(001), with [001] along [100], in 125.8 Å² and 216 atoms; the film is strained by +0.8% and +0.8% in the plane and −0.7% along its normal", "values": {"electron_barrier_eV": 0.74, "hole_barrier_eV": 5.48, "work_of_separation_J_per_m2": 0.54, "shortest_distance_across_A": 2.09, "interface_dipole_eV": 1.01}, "standard_errors": {}, "definitions": {"electron_barrier_eV": "The substrate's conduction edge less the Fermi level.", "hole_barrier_eV": "The Fermi level less the substrate's valence edge.", "work_of_separation_J_per_m2": "The energy to part the interface into two relaxed slabs, with the film still strained.", "shortest_distance_across_A": "The shortest distance between an atom of the substrate and one of the film.", "interface_dipole_eV": "How far joining raises the film's levels against the substrate's, from where a common vacuum level puts them."}, "search": ["the learned potential PET-MAD, with D3's dispersion, relaxed 32 placings of 2 pairs of endings, and has a work of separation of 0.66 J/m² for this one", "BaWO₄ ends, before relaxing and in one cell of its face, in O₂, BaW at 1.0 Å, O₂ at 2.0 Å", "LuMg ends, before relaxing and in one cell of its face, in Mg, Lu at 1.9 Å"], "other_endings": [], "bonding": "shortest distance across 2.09 Å (Mg–O, the film's atom first); contacts within 1.17 times their covalent radii and 0.7 Å of both atoms' shortest: Mg–O 6.4 per nm² at 2.09–2.36 Å, Mg–Ba 1.6 per nm² at 3.72 Å", "structure": {"cell_A": [[11.218, 0.0, 0.0], [0.0, 11.218, 0.0], [0.0, 0.0, 46.08]], "symbols": "O O Ba W O O O O Ba W O O O O Ba W O O O O Ba W O O O O Ba W O O O O Ba W O O O O Ba W O O O O Ba W O O O O Ba W O O O O Ba W O O O O Ba W O O O O Ba W O O O O Ba W O O O O Ba W O O O O Ba W O O O O Ba W O O O O Ba W O O O O Ba W O O O O Ba W O O O O Ba W O O O O Ba W O O O O Ba W O O O O Ba W O O O O Ba W O O Lu Mg Lu Mg Lu Mg Lu Mg Lu Mg Lu Mg Lu Mg Lu Mg Lu Mg Lu Mg Lu Mg Lu Mg Lu Mg Lu Mg Lu Mg Lu Mg Lu Mg Lu Mg Lu Mg Lu Mg Lu Mg Lu Mg Lu Mg Lu Mg Lu Mg Lu Mg Lu Mg Lu Mg Lu Mg Lu Mg Lu Mg Lu Mg Lu Mg Lu Mg Lu Mg Lu Mg", "substrate_atoms": 144, "positions_from_the_learned_potential_A": [[1.21, 3.6, 6.78], [4.38, 2.01, 6.78], [2.81, 11.22, 7.7], [11.21, 2.8, 7.79], [4.8, 4.11, 8.73], [0.81, 1.49, 8.72], [3.53, 1.51, 9.86], [2.08, 4.1, 9.86], [0.0, 0.0, 10.85], [2.81, 2.8, 10.85], [1.51, 2.09, 11.85], [4.1, 3.52, 11.85], [4.1, 0.72, 12.99], [1.51, 4.89, 12.99], [0.0, 2.8, 13.99], [2.8, 0.0, 13.99], [2.09, 1.3, 14.99], [3.52, 4.31, 14.99], [0.72, 4.31, 16.13], [4.89, 1.3, 16.13], [2.8, 2.8, 17.13], [0.0, 0.0, 17.13], [4.31, 4.89, 18.13], [1.3, 0.72, 18.13], [1.3, 3.52, 19.27], [4.31, 2.09, 19.27], [2.82, 0.05, 20.15], [11.21, 2.81, 20.26], [4.88, 4.1, 21.27], [0.72, 1.51, 21.27], [3.74, 1.63, 22.39], [1.86, 3.97, 22.38], [0.0, 11.15, 23.35], [2.8, 2.8, 23.33], [1.81, 1.77, 24.41], [3.78, 3.85, 24.41], [1.21, 9.21, 6.78], [4.38, 7.62, 6.78], [2.81, 5.61, 7.7], [11.21, 8.41, 7.79], [4.8, 9.71, 8.73], [0.81, 7.1, 8.72], [3.53, 7.12, 9.86], [2.08, 9.71, 9.86], [0.0, 5.61, 10.85], [2.81, 8.41, 10.85], [1.51, 7.7, 11.85], [4.1, 9.13, 11.85], [4.1, 6.33, 12.99], [1.51, 10.5, 12.99], [0.0, 8.41, 13.99], [2.8, 5.61, 13.99], [2.09, 6.9, 14.99], [3.52, 9.92, 14.99], [0.72, 9.92, 16.13], [4.89, 6.9, 16.13], [2.8, 8.41, 17.13], [0.0, 5.61, 17.13], [4.31, 10.5, 18.13], [1.3, 6.33, 18.13], [1.3, 9.13, 19.27], [4.31, 7.7, 19.27], [2.79, 5.56, 20.14], [11.22, 8.42, 20.24], [4.84, 9.64, 21.31], [0.76, 7.19, 21.32], [3.53, 7.0, 22.3], [2.07, 9.82, 22.28], [0.02, 5.7, 23.37], [2.8, 8.42, 23.12], [1.59, 7.82, 24.29], [4.0, 9.03, 24.28], [6.82, 3.6, 6.78], [9.99, 2.01, 6.78], [8.41, 11.22, 7.7], [5.61, 2.8, 7.79], [10.4, 4.11, 8.73], [6.42, 1.49, 8.72], [9.14, 1.51, 9.86], [7.68, 4.1, 9.86], [5.61, 0.0, 10.85], [8.41, 2.8, 10.85], [7.12, 2.09, 11.85], [9.71, 3.52, 11.85], [9.71, 0.72, 12.99], [7.12, 4.89, 12.99], [5.61, 2.8, 13.99], [8.41, 0.0, 13.99], [7.7, 1.3, 14.99], [9.13, 4.31, 14.99], [6.33, 4.31, 16.13], [10.5, 1.3, 16.13], [8.41, 2.8, 17.13], [5.61, 0.0, 17.13], [9.92, 4.89, 18.13], [6.9, 0.72, 18.13], [6.9, 3.52, 19.27], [9.92, 2.09, 19.27], [8.42, 0.04, 20.17], [5.61, 2.8, 20.26], [10.47, 4.1, 21.26], [6.35, 1.51, 21.26], [9.22, 1.55, 22.49], [7.6, 4.06, 22.48], [5.59, 11.12, 23.37], [8.41, 2.8, 23.44], [7.16, 1.95, 24.43], [9.64, 3.68, 24.43], [6.82, 9.21, 6.78], [9.99, 7.62, 6.78], [8.41, 5.61, 7.7], [5.61, 8.41, 7.79], [10.4, 9.71, 8.73], [6.42, 7.1, 8.72], [9.14, 7.12, 9.86], [7.68, 9.71, 9.86], [5.61, 5.61, 10.85], [8.41, 8.41, 10.85], [7.12, 7.7, 11.85], [9.71, 9.13, 11.85], [9.71, 6.33, 12.99], [7.12, 10.5, 12.99], [5.61, 8.41, 13.99], [8.41, 5.61, 13.99], [7.7, 6.9, 14.99], [9.13, 9.92, 14.99], [6.33, 9.92, 16.13], [10.5, 6.9, 16.13], [8.41, 8.41, 17.13], [5.61, 5.61, 17.13], [9.92, 10.5, 18.13], [6.9, 6.33, 18.13], [6.9, 9.13, 19.27], [9.92, 7.7, 19.27], [8.4, 5.57, 20.17], [5.61, 8.41, 20.24], [10.46, 9.68, 21.27], [6.36, 7.16, 21.28], [8.99, 6.99, 22.46], [7.82, 9.83, 22.44], [5.6, 5.67, 23.35], [8.41, 8.42, 23.35], [7.01, 7.94, 24.36], [9.8, 8.91, 24.36], [8.41, 10.29, 39.3], [10.27, 8.43, 37.49], [8.4, 10.29, 35.68], [10.27, 8.42, 33.87], [8.4, 10.29, 32.03], [10.32, 8.42, 30.21], [8.33, 10.29, 28.42], [10.2, 8.62, 26.38], [0.93, 10.29, 39.3], [2.8, 8.43, 37.49], [0.92, 10.29, 35.68], [2.79, 8.42, 33.87], [0.92, 10.29, 32.03], [2.8, 8.42, 30.19], [0.97, 10.25, 28.35], [2.76, 8.44, 26.13], [4.67, 10.29, 39.3], [6.53, 8.43, 37.49], [4.66, 10.29, 35.68], [6.53, 8.42, 33.87], [4.66, 10.29, 32.03], [6.49, 8.42, 30.21], [4.68, 10.35, 28.16], [6.62, 8.23, 26.38], [8.41, 6.55, 39.3], [10.27, 4.69, 37.49], [8.4, 6.55, 35.68], [10.27, 4.68, 33.87], [8.4, 6.55, 32.03], [10.33, 4.73, 30.27], [8.48, 6.55, 28.42], [9.92, 4.26, 26.42], [0.93, 6.55, 39.3], [2.8, 4.69, 37.49], [0.92, 6.55, 35.68], [2.79, 4.68, 33.87], [0.92, 6.55, 32.03], [2.8, 4.72, 30.23], [0.91, 6.48, 28.16], [3.1, 4.58, 26.31], [4.67, 6.55, 39.3], [6.53, 4.69, 37.49], [4.66, 6.55, 35.68], [6.53, 4.68, 33.87], [4.66, 6.55, 32.03], [6.48, 4.74, 30.21], [4.61, 6.59, 28.34], [6.59, 4.66, 26.86], [8.41, 2.82, 39.3], [10.27, 0.95, 37.49], [8.4, 2.81, 35.68], [10.27, 0.94, 33.87], [8.4, 2.81, 32.03], [10.33, 0.88, 30.21], [8.41, 2.81, 28.7], [10.22, 0.97, 26.86], [0.93, 2.82, 39.3], [2.8, 0.95, 37.49], [0.92, 2.81, 35.68], [2.79, 0.94, 33.87], [0.92, 2.81, 32.03], [2.8, 0.9, 30.23], [0.95, 2.87, 28.45], [2.49, 1.03, 26.31], [4.67, 2.82, 39.3], [6.53, 0.95, 37.49], [4.66, 2.81, 35.68], [6.53, 0.94, 33.87], [4.66, 2.81, 32.03], [6.48, 0.89, 30.27], [4.64, 2.75, 28.45], [6.89, 1.35, 26.42]], "relaxed_positions_A": [[1.21, 3.6, 6.78], [4.38, 2.01, 6.78], [2.81, 11.22, 7.7], [11.21, 2.8, 7.79], [4.8, 4.11, 8.73], [0.81, 1.49, 8.72], [3.53, 1.51, 9.86], [2.08, 4.1, 9.86], [0.0, 0.0, 10.85], [2.81, 2.8, 10.85], [1.51, 2.09, 11.85], [4.1, 3.52, 11.85], [4.1, 0.72, 12.99], [1.51, 4.89, 12.99], [0.0, 2.8, 13.99], [2.8, 0.0, 13.99], [2.09, 1.3, 14.99], [3.52, 4.31, 14.99], [0.72, 4.31, 16.13], [4.89, 1.3, 16.13], [2.8, 2.8, 17.13], [0.0, 0.0, 17.13], [4.31, 4.89, 18.13], [1.3, 0.72, 18.13], [1.3, 3.52, 19.27], [4.31, 2.09, 19.27], [2.82, 0.06, 20.22], [11.22, 2.81, 20.28], [4.9, 4.12, 21.25], [0.7, 1.48, 21.26], [3.78, 1.67, 22.27], [1.83, 3.94, 22.26], [0.01, 11.15, 23.44], [2.8, 2.81, 23.25], [1.87, 1.73, 24.34], [3.72, 3.89, 24.34], [1.21, 9.21, 6.78], [4.38, 7.62, 6.78], [2.81, 5.61, 7.7], [11.21, 8.41, 7.79], [4.8, 9.71, 8.73], [0.81, 7.1, 8.72], [3.53, 7.12, 9.86], [2.08, 9.71, 9.86], [0.0, 5.61, 10.85], [2.81, 8.41, 10.85], [1.51, 7.7, 11.85], [4.1, 9.13, 11.85], [4.1, 6.33, 12.99], [1.51, 10.5, 12.99], [0.0, 8.41, 13.99], [2.8, 5.61, 13.99], [2.09, 6.9, 14.99], [3.52, 9.92, 14.99], [0.72, 9.92, 16.13], [4.89, 6.9, 16.13], [2.8, 8.41, 17.13], [0.0, 5.61, 17.13], [4.31, 10.5, 18.13], [1.3, 6.33, 18.13], [1.3, 9.13, 19.27], [4.31, 7.7, 19.27], [2.79, 5.55, 20.22], [11.22, 8.42, 20.26], [4.87, 9.68, 21.29], [0.74, 7.15, 21.29], [3.58, 7.05, 22.22], [2.02, 9.77, 22.21], [0.03, 5.7, 23.44], [2.8, 8.42, 23.1], [1.62, 7.77, 24.26], [3.99, 9.07, 24.25], [6.82, 3.6, 6.78], [9.99, 2.01, 6.78], [8.41, 11.22, 7.7], [5.61, 2.8, 7.79], [10.4, 4.11, 8.73], [6.42, 1.49, 8.72], [9.14, 1.51, 9.86], [7.68, 4.1, 9.86], [5.61, 0.0, 10.85], [8.41, 2.8, 10.85], [7.12, 2.09, 11.85], [9.71, 3.52, 11.85], [9.71, 0.72, 12.99], [7.12, 4.89, 12.99], [5.61, 2.8, 13.99], [8.41, 0.0, 13.99], [7.7, 1.3, 14.99], [9.13, 4.31, 14.99], [6.33, 4.31, 16.13], [10.5, 1.3, 16.13], [8.41, 2.8, 17.13], [5.61, 0.0, 17.13], [9.92, 4.89, 18.13], [6.9, 0.72, 18.13], [6.9, 3.52, 19.27], [9.92, 2.09, 19.27], [8.43, 0.04, 20.26], [5.61, 2.8, 20.28], [10.45, 4.1, 21.25], [6.37, 1.51, 21.25], [9.24, 1.57, 22.42], [7.58, 4.04, 22.42], [5.58, 11.13, 23.44], [8.41, 2.81, 23.4], [7.21, 1.94, 24.41], [9.61, 3.68, 24.41], [6.82, 9.21, 6.78], [9.99, 7.62, 6.78], [8.41, 5.61, 7.7], [5.61, 8.41, 7.79], [10.4, 9.71, 8.73], [6.42, 7.1, 8.72], [9.14, 7.12, 9.86], [7.68, 9.71, 9.86], [5.61, 5.61, 10.85], [8.41, 8.41, 10.85], [7.12, 7.7, 11.85], [9.71, 9.13, 11.85], [9.71, 6.33, 12.99], [7.12, 10.5, 12.99], [5.61, 8.41, 13.99], [8.41, 5.61, 13.99], [7.7, 6.9, 14.99], [9.13, 9.92, 14.99], [6.33, 9.92, 16.13], [10.5, 6.9, 16.13], [8.41, 8.41, 17.13], [5.61, 5.61, 17.13], [9.92, 10.5, 18.13], [6.9, 6.33, 18.13], [6.9, 9.13, 19.27], [9.92, 7.7, 19.27], [8.39, 5.57, 20.26], [5.61, 8.41, 20.26], [10.47, 9.68, 21.27], [6.36, 7.15, 21.27], [9.05, 7.03, 22.39], [7.77, 9.79, 22.38], [5.59, 5.68, 23.44], [8.41, 8.41, 23.32], [7.05, 7.9, 24.36], [9.76, 8.93, 24.36], [8.41, 10.29, 39.37], [10.28, 8.42, 37.57], [8.4, 10.29, 35.76], [10.27, 8.42, 33.95], [8.4, 10.29, 32.1], [10.32, 8.43, 30.26], [8.3, 10.28, 28.45], [10.2, 8.63, 26.38], [0.93, 10.29, 39.37], [2.8, 8.42, 37.57], [0.92, 10.29, 35.76], [2.8, 8.42, 33.95], [0.93, 10.29, 32.1], [2.8, 8.42, 30.25], [1.0, 10.25, 28.37], [2.79, 8.42, 26.17], [4.67, 10.29, 39.37], [6.54, 8.42, 37.57], [4.66, 10.29, 35.76], [6.54, 8.42, 33.95], [4.67, 10.29, 32.1], [6.48, 8.41, 30.26], [4.67, 10.36, 28.22], [6.61, 8.2, 26.38], [8.41, 6.55, 39.37], [10.28, 4.68, 37.57], [8.4, 6.55, 35.76], [10.27, 4.68, 33.95], [8.4, 6.55, 32.1], [10.33, 4.73, 30.32], [8.51, 6.56, 28.46], [9.91, 4.27, 26.43], [0.93, 6.55, 39.37], [2.8, 4.68, 37.57], [0.92, 6.55, 35.76], [2.8, 4.68, 33.95], [0.93, 6.55, 32.1], [2.81, 4.73, 30.28], [0.92, 6.48, 28.23], [3.11, 4.56, 26.3], [4.67, 6.55, 39.37], [6.54, 4.68, 37.57], [4.66, 6.55, 35.76], [6.54, 4.68, 33.95], [4.67, 6.55, 32.1], [6.48, 4.75, 30.25], [4.59, 6.59, 28.37], [6.59, 4.65, 26.87], [8.41, 2.81, 39.37], [10.28, 0.94, 37.57], [8.4, 2.81, 35.76], [10.27, 0.94, 33.95], [8.4, 2.81, 32.1], [10.33, 0.87, 30.26], [8.41, 2.81, 28.74], [10.22, 0.97, 26.87], [0.93, 2.81, 39.37], [2.8, 0.94, 37.57], [0.92, 2.81, 35.76], [2.8, 0.94, 33.95], [0.93, 2.81, 32.1], [2.78, 0.89, 30.28], [0.96, 2.9, 28.49], [2.48, 1.06, 26.3], [4.67, 2.81, 39.37], [6.54, 0.94, 37.57], [4.66, 2.81, 35.76], [6.54, 0.94, 33.95], [4.67, 2.81, 32.1], [6.48, 0.89, 30.32], [4.63, 2.72, 28.49], [6.9, 1.36, 26.43]], "largest_force_eV_per_A": 0.035}, "run_times": ["structure search with the learned potential PET-MAD and D3 (216 atoms): 787 s on 16 vCPUs (AMD EPYC).", "r²SCAN+rVV10 potentials and edges of a bulk crystal in our DFT code (12 atoms): 6 s on 16 vCPUs (AMD EPYC).", "HSE06 band edges of a bulk crystal in our DFT code (12 atoms): 25 s on 16 vCPUs (Intel Xeon).", "r²SCAN+rVV10 relaxation of a slab in our DFT code, 2 runs (72 to 216 atoms): 362 to 13,573 s each on 16 vCPUs (Intel Xeon).", "r²SCAN+rVV10 single point of a slab in our DFT code (216 atoms): 4,056 s on 60 vCPUs (Intel Xeon).", "r²SCAN+rVV10 relaxation of a slab in our DFT code (144 atoms): 141 s on 16 vCPUs (Intel Xeon).", "r²SCAN+rVV10 single point of a slab in our DFT code (144 atoms): 306 s on 16 vCPUs (Intel Xeon).", "r²SCAN+rVV10 single point of a slab in our DFT code (72 atoms): 372 s on 16 vCPUs (Intel Xeon)."]}